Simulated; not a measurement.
{"series": "Wet etching of Ti(OH)₃–OTi(OH)₃ by water", "what_changes": "the number of explicit waters", "about": "These values are gathered from the members' own records, and the series may have further members that aren't given here. A pair of members is compared in the methods that have both. The methods disagree on it if two put it in opposite orders, each by more than any stated margin, and it's otherwise too close to tell if one is within that margin. Signs are counted likewise. A percentage is null where the mean size is within the margin. Agreement between methods doesn't show that they're right.", "quantities": [{"quantity": "the free-energy barrier at 25 °C, in kJ/mol, as the largest rise from the separate reactants, their complex or an intermediate", "methods_and_checks": ["Each cluster is a free molecule, whose name gives the bond that breaks after a dash, or as atoms 1 and 2 of its SMILES, and one step's rate isn't a film's etch rate. The functionals' values are def2-TZVPD single points by PySCF 2.15.1, in SMD water unless another continuum is named, on B3LYP-D4's structures, which a learned potential proposed, and with B3LYP-D4's vibrations. Any CCSD(T) is Psi4 1.11's DLPNO, with MP2's correction to the basis limit and ωB97M-V's solvation. The separate reactants are the cluster alone, and the etchant with its waters, each at 1 mol/L but for water, which is pure. Every method's barrier is along the path whose top is the lowest found by ωB97M-V, though it may start from a minimum beside that path, and every method's highest free energy is on that same path, which needn't be the lowest by the other methods. These calculations missed their check against measurements. ωB97M-V's barriers are 13 kJ/mol (17%) off on average for molecules in water, and order 49 of 53 clearly different pairs rightly, but its differences are about as far off as the measured ones are large. Against films' etch rates it's 27 kJ/mol (30%) off for Si, Ge and their compounds, and 44 (54%) too low for metals' oxides. It orders only 24 of 35 clear pairs of films rightly, and wrongly makes nitride faster than silica in dilute HF, and Ge slower than Si in H₂O₂.", "A metal starts with at most four neighbours here, fewer than it has in many solids, and so may react far more easily than its film. Its levels include its uptake of water, which is taken to be fast, so they aren't like for like with a nonmetal's. It can take up only the case's own few waters, which it shares with any second metal, so it may still have too few."], "members": [{"member": "no further water molecules", "note": "Hydrolysis.", "ωB97M-V": 45.8, "PBE0-D3(BJ)": 48.8, "r²SCAN-D4": 43.5, "LC-ωPBE-D3(BJ)": 48.7, "ωB97M-V in C-PCM": 44.8}, {"member": "1 further water molecule", "note": "Hydrolysis.", "ωB97M-V": 43.7, "PBE0-D3(BJ)": 49.1, "r²SCAN-D4": 38.8, "LC-ωPBE-D3(BJ)": 48.4, "ωB97M-V in C-PCM": 38.9}, {"member": "2 further water molecules", "note": "Hydrolysis.", "ωB97M-V": 40.9, "PBE0-D3(BJ)": 52.0, "r²SCAN-D4": 35.3, "LC-ωPBE-D3(BJ)": 49.4, "ωB97M-V in C-PCM": 39.0}, {"member": "3 further water molecules", "note": "Hydrolysis.", "ωB97M-V": 42.1, "PBE0-D3(BJ)": 49.8, "r²SCAN-D4": 44.4, "LC-ωPBE-D3(BJ)": 39.2, "ωB97M-V in C-PCM": 56.1}, {"member": "4 further water molecules", "note": "Hydrolysis.", "ωB97M-V": 40.6, "PBE0-D3(BJ)": 56.7, "r²SCAN-D4": 47.5, "LC-ωPBE-D3(BJ)": 38.2, "ωB97M-V in C-PCM": 50.8}, {"member": "6 further water molecules", "note": "Hydrolysis.", "ωB97M-V": 33.4, "PBE0-D3(BJ)": 42.2, "r²SCAN-D4": 33.5, "LC-ωPBE-D3(BJ)": 27.7, "ωB97M-V in C-PCM": 43.2}], "agreement": {"margin": 4.0, "all methods": {"on_each_member's_sign": {"agree": 6, "disagree": 0}, "on_each_pair's_order": {"agree": 2, "disagree": 9, "too_close_to_tell": 4}}, "PBE0-D3(BJ) against ωB97M-V": {"on_each_member's_sign": {"agree": 6, "disagree": 0}, "on_each_pair's_order": {"agree": 5, "disagree": 1, "too_close_to_tell": 9}, "mean_difference": 8.68, "mean_absolute_difference_as_percent_of_the_mean_size": 21.1, "mean_absolute_difference_in_changes_between_members_as_percent_of_their_mean_size": 115.4}, "r²SCAN-D4 against ωB97M-V": {"on_each_member's_sign": {"agree": 6, "disagree": 0}, "on_each_pair's_order": {"agree": 5, "disagree": 0, "too_close_to_tell": 10}, "mean_difference": -0.583, "mean_absolute_difference_as_percent_of_the_mean_size": 9.0, "mean_absolute_difference_in_changes_between_members_as_percent_of_their_mean_size": 119.3}, "LC-ωPBE-D3(BJ) against ωB97M-V": {"on_each_member's_sign": {"agree": 6, "disagree": 0}, "on_each_pair's_order": {"agree": 6, "disagree": 0, "too_close_to_tell": 9}, "mean_difference": 0.85, "mean_absolute_difference_as_percent_of_the_mean_size": 11.0, "mean_absolute_difference_in_changes_between_members_as_percent_of_their_mean_size": 136.7}, "ωB97M-V in C-PCM against ωB97M-V": {"on_each_member's_sign": {"agree": 6, "disagree": 0}, "on_each_pair's_order": {"agree": 3, "disagree": 3, "too_close_to_tell": 9}, "mean_difference": 4.38, "mean_absolute_difference_as_percent_of_the_mean_size": 16.9, "mean_absolute_difference_in_changes_between_members_as_percent_of_their_mean_size": 194.6}}}, {"quantity": "the path's highest free energy above the separate reactants at 25 °C, in kJ/mol", "methods_and_checks": ["Each cluster is a free molecule, whose name gives the bond that breaks after a dash, or as atoms 1 and 2 of its SMILES, and one step's rate isn't a film's etch rate. The functionals' values are def2-TZVPD single points by PySCF 2.15.1, in SMD water unless another continuum is named, on B3LYP-D4's structures, which a learned potential proposed, and with B3LYP-D4's vibrations. Any CCSD(T) is Psi4 1.11's DLPNO, with MP2's correction to the basis limit and ωB97M-V's solvation. The separate reactants are the cluster alone, and the etchant with its waters, each at 1 mol/L but for water, which is pure. Every method's barrier is along the path whose top is the lowest found by ωB97M-V, though it may start from a minimum beside that path, and every method's highest free energy is on that same path, which needn't be the lowest by the other methods. These calculations missed their check against measurements. ωB97M-V's barriers are 13 kJ/mol (17%) off on average for molecules in water, and order 49 of 53 clearly different pairs rightly, but its differences are about as far off as the measured ones are large. Against films' etch rates it's 27 kJ/mol (30%) off for Si, Ge and their compounds, and 44 (54%) too low for metals' oxides. It orders only 24 of 35 clear pairs of films rightly, and wrongly makes nitride faster than silica in dilute HF, and Ge slower than Si in H₂O₂.", "A metal starts with at most four neighbours here, fewer than it has in many solids, and so may react far more easily than its film. Its levels include its uptake of water, which is taken to be fast, so they aren't like for like with a nonmetal's. It can take up only the case's own few waters, which it shares with any second metal, so it may still have too few."], "members": [{"member": "no further water molecules", "ωB97M-V": 45.8, "PBE0-D3(BJ)": 47.4, "r²SCAN-D4": 42.6, "LC-ωPBE-D3(BJ)": 48.7, "ωB97M-V in C-PCM": 44.3}, {"member": "1 further water molecule", "ωB97M-V": 43.7, "PBE0-D3(BJ)": 49.1, "r²SCAN-D4": 38.8, "LC-ωPBE-D3(BJ)": 48.4, "ωB97M-V in C-PCM": 38.9}, {"member": "2 further water molecules", "ωB97M-V": 40.9, "PBE0-D3(BJ)": 52.0, "r²SCAN-D4": 33.8, "LC-ωPBE-D3(BJ)": 49.4, "ωB97M-V in C-PCM": 32.2}, {"member": "3 further water molecules", "ωB97M-V": 37.8, "PBE0-D3(BJ)": 49.8, "r²SCAN-D4": 34.8, "LC-ωPBE-D3(BJ)": 39.2, "ωB97M-V in C-PCM": 41.3}, {"member": "4 further water molecules", "ωB97M-V": 36.5, "PBE0-D3(BJ)": 56.7, "r²SCAN-D4": 37.0, "LC-ωPBE-D3(BJ)": 38.2, "ωB97M-V in C-PCM": 40.0}, {"member": "6 further water molecules", "ωB97M-V": 25.5, "PBE0-D3(BJ)": 42.2, "r²SCAN-D4": 24.9, "LC-ωPBE-D3(BJ)": 23.6, "ωB97M-V in C-PCM": 30.5}], "agreement": {"margin": 4.0, "all methods": {"on_each_member's_sign": {"agree": 6, "disagree": 0}, "on_each_pair's_order": {"agree": 4, "disagree": 5, "too_close_to_tell": 6}}, "PBE0-D3(BJ) against ωB97M-V": {"on_each_member's_sign": {"agree": 6, "disagree": 0}, "on_each_pair's_order": {"agree": 5, "disagree": 4, "too_close_to_tell": 6}, "mean_difference": 11.2, "mean_absolute_difference_as_percent_of_the_mean_size": 29.1, "mean_absolute_difference_in_changes_between_members_as_percent_of_their_mean_size": 101.3}, "r²SCAN-D4 against ωB97M-V": {"on_each_member's_sign": {"agree": 6, "disagree": 0}, "on_each_pair's_order": {"agree": 8, "disagree": 0, "too_close_to_tell": 7}, "mean_difference": -3.05, "mean_absolute_difference_as_percent_of_the_mean_size": 8.4, "mean_absolute_difference_in_changes_between_members_as_percent_of_their_mean_size": 40.5}, "LC-ωPBE-D3(BJ) against ωB97M-V": {"on_each_member's_sign": {"agree": 6, "disagree": 0}, "on_each_pair's_order": {"agree": 10, "disagree": 0, "too_close_to_tell": 5}, "mean_difference": 2.88, "mean_absolute_difference_as_percent_of_the_mean_size": 9.2, "mean_absolute_difference_in_changes_between_members_as_percent_of_their_mean_size": 50.0}, "ωB97M-V in C-PCM against ωB97M-V": {"on_each_member's_sign": {"agree": 6, "disagree": 0}, "on_each_pair's_order": {"agree": 6, "disagree": 1, "too_close_to_tell": 8}, "mean_difference": -0.5, "mean_absolute_difference_as_percent_of_the_mean_size": 11.7, "mean_absolute_difference_in_changes_between_members_as_percent_of_their_mean_size": 78.0}}}]}